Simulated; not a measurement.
{"formula": "Ba7Ti2Ta4O21", "space_group": "R-3m", "property": "lattice thermal conductivity", "of": {"temperature_K": 300}, "method": {"name": "the phonons' Boltzmann equation with three-phonon, four-phonon and isotope scattering, and wave-like tunnelling between branches, on forces from r²SCAN", "program": "The DFT code, phono3py 4.13 and FourPhonon 1.3, with our own scripts for the force constants", "known_error": "In our test of r²SCAN near 300 K on 44 crystals that are bonded in three dimensions, it lay typically 13% above single crystals' measured values and 50% above polycrystals', and one in ten was off by a factor of 2."}, "notes": ["The crystal is taken as perfectly ordered, and any mixing of its elements on one kind of site, as in a solid solution, would usually lower the conductivity, and greatly if their masses differ widely.", "The conductivity is a mean over directions, for the perfect lattice as it is at 0 K, whether or not that survives to this temperature.", "The force constants were fitted to the forces in 44 randomly displaced supercells, with Born charges found by perturbation theory with r²SCAN.", "The strongest bonds set the cubic forces' share, which says little of a loosely held atom.", "The carriers' medians are weighted by the heat that each mode carries, and that of the free path needn't be the product of the other two. These medians follow whichever modes still carry the heat, so more scattering can raise them.", "Branches are counted from the lowest at each wavevector.", "The phonons' mesh has 147 wavevectors, and a listed mode's share of the heat is that of all its equivalent wavevectors together. The modes nearest Γ also stand for the longer waves that the mesh misses, so their shares, and those of the lowest frequencies, depend on the mesh.", "Tunnelling between branches is in the conductivity, and is left out of the shares of the heat and of the medians.", "An element's sites are numbered in the order in which the structure lists them.", "Wavevectors q are in the reciprocal axes of the conventional cell.", "The values leave out spin–orbit coupling.", "The remaining notes are on the crystal's structure and ground state.", "In a wide-gap oxide of Ti, V, Nb, Ta, Mo or W, the gap in r²SCAN is typically 0 to 15% below the measured edge of absorption, by our tests."], "structure": {"cell": {"a": 5.767, "c": 49.67}, "sites": [["Ba", "3a", 0, 0, 0], ["Ba", "6c", 0, 0, 0.1503], ["Ba", "6c", 0, 0, 0.2357], ["Ba", "6c", 0, 0, 0.3818], ["Ti", "6c", 0, 0, 0.0747], ["Ta", "6c", 0, 0, 0.3081], ["Ta", "6c", 0, 0, 0.4553], ["O", "9e", 0.5, 0, 0], ["O", "18h", 0.1634, 0.8366, 0.0924], ["O", "18h", 0.1637, 0.8363, 0.4726], ["O", "18h", 0.1643, 0.8357, 0.7127]], "relaxed_in": "r²SCAN", "starting_structure": "a guess, made by putting other elements into another crystal's structure, and relaxing or resizing it with learned potentials"}, "values": {"conductivity_W_per_m_K": 3.4, "conductivity_by_axis_W_per_m_K": {"a": 3.7, "b": 3.7, "c": 2.7}, "isotopically_pure_conductivity_W_per_m_K": 3.4, "conductivity_in_100_nm_grains_W_per_m_K": 2.6, "conductivity_by_axis_within_one_100_nm_grain_W_per_m_K": {"a": 3.0, "b": 3.0, "c": 1.8}, "frequency_below_which_heat_is_carried_in_100_nm_grains_cm-1": {"50%": 63, "90%": 321}, "percent_of_heat_by_the_lowest_three_branches_in_100_nm_grains": 37, "lattice_thermal_diffusivity_mm2_per_s": 1.4, "isochoric_heat_capacity_MJ_per_m3_K": 2.38, "heat_carriers": {"median_free_path_nm": 22, "median_speed_km_per_s": 2.5, "median_lifetime_ps": 8.4, "percent_of_heat_capacity_that_carries_half_the_heat": 0.74}, "frequency_below_which_heat_is_carried_cm-1": {"50%": 54, "90%": 271}, "percent_of_heat_by_frequency_cm-1": {"0 to 50": 39, "50 to 100": 37, "100 to 150": 6, "150 to 200": 4, "200 to 250": 3, "250 to 300": 2, "300 to 350": 4, "350 to 400": 3, "over 400": 2}, "percent_of_heat_by_branch": {"1": 13, "2": 19, "3": 14, "4": 9, "5": 7, "6": 5, "7 to 102": 32}, "modes_that_carry_the_most_heat": [{"branch": 3, "at": "q = (0, 0, 1)", "equivalent_wavevectors": 2, "frequency_cm-1": 35, "speed_km_per_s": 4.8, "lifetime_ps": 42, "percent_of_heat": 5.8}, {"branch": 2, "at": "q = (1/7, 0, 0)", "equivalent_wavevectors": 6, "frequency_cm-1": 30, "speed_km_per_s": 3.1, "lifetime_ps": 21, "percent_of_heat": 5.2}, {"branch": 1, "at": "q = (1/7, 0, 0)", "equivalent_wavevectors": 6, "frequency_cm-1": 25, "speed_km_per_s": 3.2, "lifetime_ps": 19, "percent_of_heat": 5.0}, {"branch": 2, "at": "q = (1/7, 0, 1)", "equivalent_wavevectors": 6, "frequency_cm-1": 32, "speed_km_per_s": 2.9, "lifetime_ps": 25, "percent_of_heat": 4.5}, {"branch": 4, "at": "q = (1/7, 0, 0)", "equivalent_wavevectors": 6, "frequency_cm-1": 52, "speed_km_per_s": 4.1, "lifetime_ps": 10, "percent_of_heat": 4.3}, {"branch": 2, "at": "q = (0, 1/7, 1)", "equivalent_wavevectors": 6, "frequency_cm-1": 37, "speed_km_per_s": 2.9, "lifetime_ps": 26, "percent_of_heat": 4.3}, {"branch": 5, "at": "q = (0, 1/7, 1)", "equivalent_wavevectors": 6, "frequency_cm-1": 55, "speed_km_per_s": 4.2, "lifetime_ps": 11, "percent_of_heat": 3.9}, {"branch": 3, "at": "q = (0, 1/7, 1)", "equivalent_wavevectors": 6, "frequency_cm-1": 41, "speed_km_per_s": 3.2, "lifetime_ps": 18, "percent_of_heat": 3.7}], "heat_capacity_weighted_anharmonic_linewidth_percent_of_frequency": 1.9, "cubic_forces_at_classical_thermal_displacements_percent_of_harmonic": 16, "four_phonon_percent_of_heat_carrying_phonons_scattering": 8, "tunnelling_percent_of_conductivity": 16}, "ground_state": {"method": "r²SCAN", "program": "dft", "energy_above_hull_meV_per_atom": 2, "magnetic_order": "none"}, "notes_on_the_results": {"notes": ["The conductivity would be 7% higher without four-phonon scattering, and 1% lower in the relaxation-time approximation.", "Our own correction for the longest sound waves, which phono3py's mesh samples poorly, gives 14% of the conductivity.", "The grains' walls are taken to scatter every phonon. The conductivity in grains includes 0.55 W/(m K) of tunnelling, which was calculated again with the walls' scattering added to the modes' widths. The values by axis within one grain include tunnelling.", "Tunnelling isn't calculated again for the mean values without four-phonon scattering and with one isotope of each element, but is held at 0.55 W/(m K).", "By the fitted force constants, the lowest optical mode at Γ is 48 cm⁻¹, moving the atoms mostly perpendicular to c, with 54% of its kinetic energy on Ba (30% on Ba2 and 12% on Ba1), 35% on Ta (20% on Ta1 and 15% on Ta2) and 11% on O; and the lowest mode of the waves that double the cell, at q = (0, 0, 3/2), is 24 cm⁻¹, moving the atoms mostly perpendicular to c, with 42% of its kinetic energy on Ba (20% on Ba4 and 13% on Ba1), 35% on Ta (30% on Ta1) and 19% on O. Under 40 cm⁻¹ the fit can be off by tens of cm⁻¹, and can hide a weak instability. A mode can be low because its atoms are heavy, so these shares needn't show which atom is held most loosely.", "A separate calculation of its harmonic spectrum, by frozen waves, found no imaginary mode at its own wavevectors."]}, "run_times": {"this_property": ["Drawing of randomly displaced supercells: 3 s on 4 vCPUs (AMD EPYC).", "r²SCAN single point, 48 runs: from 14 s (102 atoms, 3 k-points) to 45 s (170 atoms, 4 k-points) on 16 vCPUs (AMD EPYC), summing to 21 min.", "r²SCAN DFPT permittivity and Born charges with their ground state (34 atoms, 25 k-points, further k-points of its own for the field's response): 51 s on 16 vCPUs (AMD EPYC).", "phono3py and FourPhonon, phonon Boltzmann transport with three-phonon scattering and randomly sampled four-phonon processes, after a fit of force constants to given forces (34 atoms, 147 three-phonon q-points): 7.4 min on 16 vCPUs (AMD EPYC).", "Together these used 7.8 vCPU-hours."]}}